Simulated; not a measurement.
{"series": "Guests in Ti₂AlN, between the sites", "what_changes": "the guest", "about": "These values are gathered from the members' own records, and the series may have further members that aren't given here. A pair of members is compared in the methods that have both. The methods disagree on it if two put it in opposite orders, each by more than any stated margin, and it's otherwise too close to tell if one is within that margin. Signs are counted likewise. A percentage is null where the mean size is within the margin. Agreement between methods doesn't show that they're right.", "quantities": [{"quantity": "the solution energy from the guest's element, in eV", "methods_and_checks": ["Calculated in the DFT code at 0 K, at r²SCAN's structures, which began from a learned potential's search. The other methods are single points. These solution energies haven't been checked against measurements."], "members": [{"member": "Li", "r²SCAN": 1.95, "PBEsol": 1.94, "RPBE": 1.89, "optB86b-vdW": 1.89}, {"member": "Be", "r²SCAN": 1.03, "PBEsol": 1.17, "RPBE": 1.09, "optB86b-vdW": 1.08}, {"member": "Na", "r²SCAN": 4.85, "PBEsol": 4.89, "RPBE": 4.83, "optB86b-vdW": 4.76}, {"member": "Mg", "note": "In its lowest form the guest has taken a host atom's site, and pushed that atom out.", "r²SCAN": 3.25, "PBEsol": 3.33, "RPBE": 3.16, "optB86b-vdW": 3.21}, {"member": "Si", "r²SCAN": 1.39, "PBEsol": 1.36, "RPBE": 1.43, "optB86b-vdW": 1.38}, {"member": "V", "r²SCAN": 3.03, "PBEsol": 3.32, "RPBE": 3.1, "optB86b-vdW": 3.17}, {"member": "Cr", "r²SCAN": 3.11, "PBEsol": 3.37, "RPBE": 3.1, "optB86b-vdW": 3.22}, {"member": "Mn", "r²SCAN": 2.44, "PBEsol": 2.55, "RPBE": 2.33, "optB86b-vdW": 2.39}, {"member": "Fe", "r²SCAN": 2.18, "PBEsol": 1.91, "RPBE": 1.91, "optB86b-vdW": 1.84}, {"member": "Co", "r²SCAN": 1.46, "PBEsol": 1.27, "RPBE": 1.25, "optB86b-vdW": 1.2}, {"member": "Cu", "r²SCAN": 1.11, "PBEsol": 1.19, "RPBE": 1.18, "optB86b-vdW": 1.15}, {"member": "Zn", "r²SCAN": 1.55, "PBEsol": 1.63, "RPBE": 1.69, "optB86b-vdW": 1.6}, {"member": "Ga", "r²SCAN": 1.56, "PBEsol": 1.64, "RPBE": 1.73, "optB86b-vdW": 1.63}, {"member": "Ge", "r²SCAN": 1.74, "PBEsol": 1.71, "RPBE": 1.86, "optB86b-vdW": 1.71}, {"member": "Nb", "note": "In its lowest form the guest has taken a host atom's site, and pushed that atom out.", "r²SCAN": 3.15, "PBEsol": 3.45, "RPBE": 3.2, "optB86b-vdW": 3.29}, {"member": "Mo", "note": "In its lowest form the guest has taken a host atom's site, and pushed that atom out.", "r²SCAN": 3.18, "PBEsol": 3.45, "RPBE": 3.21, "optB86b-vdW": 3.29}, {"member": "Ru", "r²SCAN": 1.49, "PBEsol": 1.75, "RPBE": 1.54, "optB86b-vdW": 1.61}, {"member": "Rh", "r²SCAN": 0.7, "PBEsol": 0.89, "RPBE": 0.72, "optB86b-vdW": 0.8}, {"member": "Pd", "r²SCAN": 0.73, "PBEsol": 0.77, "RPBE": 0.73, "optB86b-vdW": 0.75}, {"member": "Ag", "r²SCAN": 2.53, "PBEsol": 2.39, "RPBE": 2.48, "optB86b-vdW": 2.41}, {"member": "Cd", "note": "In its lowest form the guest has taken a host atom's site, and pushed that atom out.", "r²SCAN": 3.07, "PBEsol": 3.03, "RPBE": 3.05, "optB86b-vdW": 2.96}, {"member": "In", "note": "In its lowest form the guest has taken a host atom's site, and pushed that atom out.", "r²SCAN": 2.52, "PBEsol": 2.58, "RPBE": 2.66, "optB86b-vdW": 2.55}, {"member": "Sn", "note": "In its lowest form the guest has taken a host atom's site, and pushed that atom out.", "r²SCAN": 2.16, "PBEsol": 2.2, "RPBE": 2.25, "optB86b-vdW": 2.17}, {"member": "Sb", "note": "In its lowest form the guest has taken a host atom's site, and pushed that atom out.", "r²SCAN": 2.2, "PBEsol": 2.14, "RPBE": 2.28, "optB86b-vdW": 2.14}, {"member": "W", "note": "Its own record lists a doubt.", "r²SCAN": 3.78, "PBEsol": 3.89, "RPBE": 3.67, "optB86b-vdW": 3.71}, {"member": "Re", "r²SCAN": 2.66, "PBEsol": 2.92, "RPBE": 2.69, "optB86b-vdW": 2.73}, {"member": "Os", "r²SCAN": 1.81, "PBEsol": 2.13, "RPBE": 1.89, "optB86b-vdW": 1.93}, {"member": "Ir", "r²SCAN": 0.62, "PBEsol": 0.96, "RPBE": 0.75, "optB86b-vdW": 0.8}, {"member": "Pt", "r²SCAN": 0.14, "PBEsol": 0.36, "RPBE": 0.22, "optB86b-vdW": 0.28}, {"member": "Au", "r²SCAN": 1.46, "PBEsol": 1.47, "RPBE": 1.48, "optB86b-vdW": 1.47}], "agreement": {"margin": 0.05, "PBEsol against r²SCAN": {"on_each_member's_sign": {"agree": 30, "disagree": 0}, "on_each_pair's_order": {"agree": 404, "disagree": 10, "too_close_to_tell": 21}, "mean_difference": 0.0937, "mean_absolute_difference_as_percent_of_the_mean_size": 6.9, "mean_absolute_difference_in_changes_between_members_as_percent_of_their_mean_size": 14.8}, "RPBE against r²SCAN": {"on_each_member's_sign": {"agree": 30, "disagree": 0}, "on_each_pair's_order": {"agree": 407, "disagree": 1, "too_close_to_tell": 27}, "mean_difference": 0.0173, "mean_absolute_difference_as_percent_of_the_mean_size": 3.9, "mean_absolute_difference_in_changes_between_members_as_percent_of_their_mean_size": 9.2}, "optB86b-vdW against r²SCAN": {"on_each_member's_sign": {"agree": 30, "disagree": 0}, "on_each_pair's_order": {"agree": 407, "disagree": 4, "too_close_to_tell": 24}, "mean_difference": 0.009, "mean_absolute_difference_as_percent_of_the_mean_size": 4.4, "mean_absolute_difference_in_changes_between_members_as_percent_of_their_mean_size": 10.8}}}, {"quantity": "the migration barrier as an interstitial, along the easiest direction, in eV", "methods_and_checks": ["Calculated in the DFT code at 0 K, at r²SCAN's structures, which began from a learned potential's search. The other methods are single points. Interstitials' barriers in compounds haven't been checked against measurements."], "members": [{"member": "Li", "note": "Its own record lists a doubt.", "r²SCAN": 0.53, "PBEsol": 0.55, "RPBE": 0.5, "optB86b-vdW": 0.53}, {"member": "Be", "r²SCAN": 0.94, "PBEsol": 0.88, "RPBE": 0.85, "optB86b-vdW": 0.86}, {"member": "Na", "r²SCAN": 0.37, "PBEsol": 0.23, "RPBE": 0.24, "optB86b-vdW": 0.21}, {"member": "Mg", "note": "In its lowest form the guest has taken a host atom's site, and pushed that atom out. Its own record lists a doubt.", "r²SCAN": 0.4, "PBEsol": 0.32, "RPBE": 0.36, "optB86b-vdW": 0.31}, {"member": "Si", "r²SCAN": 0.42, "PBEsol": 0.36, "RPBE": 0.37, "optB86b-vdW": 0.35}, {"member": "V", "r²SCAN": 0.37, "PBEsol": 0.41, "RPBE": 0.37, "optB86b-vdW": 0.39}, {"member": "Cr", "r²SCAN": 0.29, "PBEsol": 0.32, "RPBE": 0.27, "optB86b-vdW": 0.31}, {"member": "Mn", "r²SCAN": 0.19, "PBEsol": 0.26, "RPBE": 0.21, "optB86b-vdW": 0.24}, {"member": "Fe", "r²SCAN": 0.3, "PBEsol": 0.4, "RPBE": 0.31, "optB86b-vdW": 0.37}, {"member": "Co", "r²SCAN": 0.39, "PBEsol": 0.42, "RPBE": 0.37, "optB86b-vdW": 0.39}, {"member": "Cu", "r²SCAN": 0.62, "PBEsol": 0.61, "RPBE": 0.54, "optB86b-vdW": 0.58}, {"member": "Zn", "r²SCAN": 0.39, "PBEsol": 0.37, "RPBE": 0.3, "optB86b-vdW": 0.34}, {"member": "Ga", "r²SCAN": 0.21, "PBEsol": 0.18, "RPBE": 0.13, "optB86b-vdW": 0.15}, {"member": "Ge", "r²SCAN": 0.22, "PBEsol": 0.17, "RPBE": 0.13, "optB86b-vdW": 0.14}, {"member": "Nb", "note": "In its lowest form the guest has taken a host atom's site, and pushed that atom out.", "r²SCAN": 0.66, "PBEsol": 0.51, "RPBE": 0.57, "optB86b-vdW": 0.51}, {"member": "Mo", "note": "In its lowest form the guest has taken a host atom's site, and pushed that atom out.", "r²SCAN": 0.39, "PBEsol": 0.36, "RPBE": 0.37, "optB86b-vdW": 0.34}, {"member": "Ru", "r²SCAN": 0.46, "PBEsol": 0.39, "RPBE": 0.37, "optB86b-vdW": 0.4}, {"member": "Rh", "r²SCAN": 0.23, "PBEsol": 0.27, "RPBE": 0.26, "optB86b-vdW": 0.25}, {"member": "Pd", "r²SCAN": 0.37, "PBEsol": 0.38, "RPBE": 0.35, "optB86b-vdW": 0.36}, {"member": "Ag", "r²SCAN": 0.17, "PBEsol": 0.2, "RPBE": 0.14, "optB86b-vdW": 0.17}, {"member": "Cd", "note": "In its lowest form the guest has taken a host atom's site, and pushed that atom out.", "r²SCAN": 0.29, "PBEsol": 0.23, "RPBE": 0.33, "optB86b-vdW": 0.28}, {"member": "In", "note": "In its lowest form the guest has taken a host atom's site, and pushed that atom out.", "r²SCAN": 0.93, "PBEsol": 0.87, "RPBE": 0.92, "optB86b-vdW": 0.9}, {"member": "Sn", "note": "In its lowest form the guest has taken a host atom's site, and pushed that atom out.", "r²SCAN": 1.24, "PBEsol": 1.2, "RPBE": 1.19, "optB86b-vdW": 1.21}, {"member": "Sb", "note": "In its lowest form the guest has taken a host atom's site, and pushed that atom out.", "r²SCAN": 1.37, "PBEsol": 1.38, "RPBE": 1.31, "optB86b-vdW": 1.38}, {"member": "W", "note": "Its own record lists a doubt.", "r²SCAN": 0.37, "PBEsol": 0.36, "RPBE": 0.37, "optB86b-vdW": 0.37}, {"member": "Re", "r²SCAN": 0.65, "PBEsol": 0.71, "RPBE": 0.69, "optB86b-vdW": 0.69}, {"member": "Os", "r²SCAN": 0.64, "PBEsol": 0.56, "RPBE": 0.53, "optB86b-vdW": 0.57}, {"member": "Ir", "r²SCAN": 0.34, "PBEsol": 0.31, "RPBE": 0.28, "optB86b-vdW": 0.31}, {"member": "Pt", "r²SCAN": 0.29, "PBEsol": 0.29, "RPBE": 0.28, "optB86b-vdW": 0.27}, {"member": "Au", "r²SCAN": 0.16, "PBEsol": 0.16, "RPBE": 0.13, "optB86b-vdW": 0.13}], "agreement": {"margin": 0.05, "PBEsol against r²SCAN": {"on_each_member's_sign": {"agree": 30, "disagree": 0}, "on_each_pair's_order": {"agree": 318, "disagree": 4, "too_close_to_tell": 113}, "mean_difference": -0.018, "mean_absolute_difference_as_percent_of_the_mean_size": 10.0, "mean_absolute_difference_in_changes_between_members_as_percent_of_their_mean_size": 21.5}, "RPBE against r²SCAN": {"on_each_member's_sign": {"agree": 30, "disagree": 0}, "on_each_pair's_order": {"agree": 328, "disagree": 2, "too_close_to_tell": 105}, "mean_difference": -0.0387, "mean_absolute_difference_as_percent_of_the_mean_size": 10.1, "mean_absolute_difference_in_changes_between_members_as_percent_of_their_mean_size": 17.2}, "optB86b-vdW against r²SCAN": {"on_each_member's_sign": {"agree": 30, "disagree": 0}, "on_each_pair's_order": {"agree": 325, "disagree": 5, "too_close_to_tell": 105}, "mean_difference": -0.0297, "mean_absolute_difference_as_percent_of_the_mean_size": 9.5, "mean_absolute_difference_in_changes_between_members_as_percent_of_their_mean_size": 19.3}}}]}